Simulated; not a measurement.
{"series": "Thermal ALD on hexagonal MoSi₂(10-11) from Mo(N(CH3)2)4", "what_changes": "the co-reactant", "about": "These values are gathered from the members' own records, and the series may have further members that aren't given here. A pair of members is compared in the methods that have both. The methods disagree on it if two put it in opposite orders, each by more than any stated margin, and it's otherwise too close to tell if one is within that margin. Signs are counted likewise. A percentage is null where the mean size is within the margin. Agreement between methods doesn't show that they're right.", "quantities": [{"quantity": "the lowest temperature at which the film grows, limited or not, in K", "methods_and_checks": ["Our own mean-field simulations of thermal ALD on one face of the film, every 25 °C from 50 to 650 °C, with rate constants from plane-wave DFT: rev-vdW-DF2's structures and vibrations, and each functional's single points. Doses are 10 Pa of the precursor for 2 s and 100 Pa of each co-reactant for 10 s. optB88-vdW is close kin to rev-vdW-DF2, and RPBE has no dispersion, which can give a molecule a false barrier to landing. The model has only the film's own surface and buries free carbon only where a quantity says so, so it can miss the decomposition that ends a real window. It assumes that by-products never return, so that an uphill cycle can run, that a dose of Si or B limits itself, and that just one layer of a compound film can react in a cycle, and mixes freely. It also assumes that H and a co-reactant's own species don't crowd the precursor's, though in DFT's layers they do. Many windows rest on that, so a note gives rev-vdW-DF2's value with shared crowding where it differs. Each cycle has its own list of steps, whose choice can change a carbon-bearing precursor's growth hundreds of times, and decide whether there is any. A full layer can jam, since a step's products need their whole size in it, which can give a false lack of growth. Growth can be very sensitive to those sizes: making one residue 7% smaller cut one cycle's a hundredfold, and giving fragments that differ only in H their own sizes, in place of one, moved some onsets by over 200 K, in several functionals alike. Growth counts as the film's where it's near its composition, the precursor doesn't go on depositing with its residues, and no one foreign solid stays favoured, with over one atom a nm² of its foreign elements on the face, through all the doses (in unlimited growth, the precursor's) of the last cycle, or of most of the last ones where they swing. One usually is after some dose, so a real film may be impure. Growth doesn't count as self-limited where a longer dose of the precursor, or of a co-reactant with Al or Zn, was found to raise the deposit steeply, to several layers. All four functionals put every checked deposition from a halide, a carbonyl or RuO4 too far uphill, by about half of its enthalpy's mean size, so a lack of growth, or etching, may be false even where they agree. This model missed our pass mark against published processes (70% of each outcome right, and temperatures within 50 K, better than guessing their median and 75% in order). So did an earlier version, whose cases guided its changes. It ran at its own doses, on flat faces, and is fitted to no case, but wasn't built blind to any. Growth counted, self-limited or not, at any temperature that the paper tried, unless one foreign solid stayed favoured. The figures are rev-vdW-DF2's. Its new cases are too few for a pass. Of 6 processes that grew the metal, it grew it in 3, but all of those are just old cases with one more dose. In 6 that grew an oxide or a nitride, it grew no metal, but nothing else either. For 7 precursors, its temperatures of decomposition were a mean 219 K from the published ones (42% of the absolute temperature; +162 K with its sign), or 120 K (23%; +40 K) if their carbon can become graphite, against 85 K for guessing their median. Many of the published ones are only upper bounds, and one is disputed. On the old cases, which are no test of the changes, it grew the metal in 19 of the 24 that did (RPBE in 4, and rev-vdW-DF2 in 2 if every adsorbate crowds every other), and wrongly in 3 of the 11 that didn't. It was off by 78 K (16%; +58 K) in 18 lowest reported temperatures of growth, against 47 K for guessing, and by 267 K (50%; +255 K) in 8 of decomposition, or 126 K (24%; +37 K) with graphite, against 86 K. Temperatures outside 50 to 650 °C count as those ends, and without graphite 9 of the 15 precursors didn't decompose below 650 °C. Most of the processes that grew the metal burn the ligands of Ru, Rh or Ir, and none confirms the model's growth from a chloride, or of a silicide or an aluminide. The model also missed our pass mark on published processes for Co, Cu, Ni, Pt, W and four nitrides, with no silicide or aluminide among them. They were listed beforehand, but the model was then changed after runs on closely related cycles, and a few weren't calculated. In rev-vdW-DF2 it grew the metal in 13 of 15 that did (7 if every adsorbate crowds every other, and 4 in RPBE), though two of those were only a Cu precursor's own decomposition. The count stayed at 13 until more of nitrogen's steps were added, which made it 14, but that came after these results had been seen, so the gain is no test. It grew the metal in just 2 of 12 more that had been set aside as poorer tests. It grew a conducting nitride in 2 of 10 that did, and only from 450 °C. Of 28 that gave an oxide, another nitride or nothing, it wrongly grew the conductor in 11 (4 with that crowding), and nothing in 14. With O₂ or O₃ as the only co-reactant, all 12 processes of Co, Cu, Ni and W really gave oxides, but it gave the metal in 7. It was off by a mean 122 K (23% of the absolute temperature; +89 K with its sign) in 11 lowest reported temperatures of growth, most of all on the nitrides, against 79 K for guessing their median. In 11 temperatures of decomposition, many only bounds and none on Cu or Ni, it was off by 264 K (51%; +264 K), or 135 K (26%; +84 K) with graphite, against 66 K. Those figures count as 650 °C the 2 that didn't grow below that, and the 7 that didn't decompose (1 with graphite)."], "members": [{"member": "Si2Cl6 and then H2", "note": "None up to 923 K in rev-vdW-DF2, r²SCAN+rVV10, optB88-vdW and RPBE. Any metal from the precursor by itself grows at this compound face's rates, though it would soon cover the face, so such growth may be false. The precursor's carbon has no sink in the model's main runs, so any that stays shuts the face, and limits the growth by assumption. A lack of deposition by the precursor alone, or a window's upper end, is therefore no sign that it's stable. In the other limit, if its carbon can also become graphite with no barrier, which may be too easy, the precursor alone first goes on depositing at 50 °C in rev-vdW-DF2. Only bare C atoms and chains become graphite, so any other fragments can jam the face, and delay that by over 100 K. Near or below the simulated amounts of N*, DFT's layers rebuild the face or react, so their saturation is unsure, and a real face may go on reacting."}, {"member": "Si2H6", "note": "None up to 923 K in r²SCAN+rVV10, optB88-vdW and RPBE. With shared crowding, none. How much of it would form wasn't calculated. Any metal from the precursor by itself grows at this compound face's rates, though it would soon cover the face, so such growth may be false. The precursor's carbon has no sink in the model's main runs, so any that stays shuts the face, and limits the growth by assumption. A lack of deposition by the precursor alone, or a window's upper end, is therefore no sign that it's stable. In the other limit, if its carbon can also become graphite with no barrier, which may be too easy, the precursor alone first goes on depositing at 50 °C in rev-vdW-DF2. Only bare C atoms and chains become graphite, so any other fragments can jam the face, and delay that by over 100 K. Near or below the simulated amounts of N*, DFT's layers rebuild the face or react, so their saturation is unsure, and a real face may go on reacting."}, {"member": "Si3H8", "note": "None up to 923 K in r²SCAN+rVV10, optB88-vdW and RPBE. With shared crowding, none. How much of it would form wasn't calculated. Any metal from the precursor by itself grows at this compound face's rates, though it would soon cover the face, so such growth may be false. The precursor's carbon has no sink in the model's main runs, so any that stays shuts the face, and limits the growth by assumption. A lack of deposition by the precursor alone, or a window's upper end, is therefore no sign that it's stable. In the other limit, if its carbon can also become graphite with no barrier, which may be too easy, the precursor alone first goes on depositing at 50 °C in rev-vdW-DF2. Only bare C atoms and chains become graphite, so any other fragments can jam the face, and delay that by over 100 K. Near or below the simulated amounts of N*, DFT's layers rebuild the face or react, so their saturation is unsure, and a real face may go on reacting."}, {"member": "SiCl4 and then H2", "note": "None up to 923 K in rev-vdW-DF2, r²SCAN+rVV10, optB88-vdW and RPBE. Any metal from the precursor by itself grows at this compound face's rates, though it would soon cover the face, so such growth may be false. The precursor's carbon has no sink in the model's main runs, so any that stays shuts the face, and limits the growth by assumption. A lack of deposition by the precursor alone, or a window's upper end, is therefore no sign that it's stable. In the other limit, if its carbon can also become graphite with no barrier, which may be too easy, the precursor alone first goes on depositing at 50 °C in rev-vdW-DF2. Only bare C atoms and chains become graphite, so any other fragments can jam the face, and delay that by over 100 K. Near or below the simulated amounts of N*, DFT's layers rebuild the face or react, so their saturation is unsure, and a real face may go on reacting."}, {"member": "SiH2I2", "note": "None up to 923 K in rev-vdW-DF2, r²SCAN+rVV10, optB88-vdW and RPBE. Any metal from the precursor by itself grows at this compound face's rates, though it would soon cover the face, so such growth may be false. The precursor's carbon has no sink in the model's main runs, so any that stays shuts the face, and limits the growth by assumption. A lack of deposition by the precursor alone, or a window's upper end, is therefore no sign that it's stable. In the other limit, if its carbon can also become graphite with no barrier, which may be too easy, the precursor alone first goes on depositing at 50 °C in rev-vdW-DF2. Only bare C atoms and chains become graphite, so any other fragments can jam the face, and delay that by over 100 K. Near or below the simulated amounts of I* and N*, DFT's layers rebuild the face or react, so their saturation is unsure, and a real face may go on reacting."}, {"member": "SiH3CH3", "note": "None up to 923 K in rev-vdW-DF2, r²SCAN+rVV10, optB88-vdW and RPBE. Any metal from the precursor by itself grows at this compound face's rates, though it would soon cover the face, so such growth may be false. The precursor's carbon has no sink in the model's main runs, so any that stays shuts the face, and limits the growth by assumption. A lack of deposition by the precursor alone, or a window's upper end, is therefore no sign that it's stable. In the other limit, if its carbon can also become graphite with no barrier, which may be too easy, the precursor alone first goes on depositing at 50 °C in rev-vdW-DF2. Only bare C atoms and chains become graphite, so any other fragments can jam the face, and delay that by over 100 K. Near or below the simulated amounts of N*, DFT's layers rebuild the face or react, so their saturation is unsure, and a real face may go on reacting."}, {"member": "SiH3Cl", "note": "None up to 923 K in rev-vdW-DF2, r²SCAN+rVV10, optB88-vdW and RPBE. Any metal from the precursor by itself grows at this compound face's rates, though it would soon cover the face, so such growth may be false. The precursor's carbon has no sink in the model's main runs, so any that stays shuts the face, and limits the growth by assumption. A lack of deposition by the precursor alone, or a window's upper end, is therefore no sign that it's stable. In the other limit, if its carbon can also become graphite with no barrier, which may be too easy, the precursor alone first goes on depositing at 50 °C in rev-vdW-DF2. Only bare C atoms and chains become graphite, so any other fragments can jam the face, and delay that by over 100 K. Near or below the simulated amounts of Cl* and N*, DFT's layers rebuild the face or react, so their saturation is unsure, and a real face may go on reacting."}, {"member": "SiH3N(CH3)2", "note": "None up to 923 K in r²SCAN+rVV10, optB88-vdW and RPBE. With shared crowding, none. Any metal from the precursor by itself grows at this compound face's rates, though it would soon cover the face, so such growth may be false. The precursor's carbon has no sink in the model's main runs, so any that stays shuts the face, and limits the growth by assumption. A lack of deposition by the precursor alone, or a window's upper end, is therefore no sign that it's stable. In the other limit, if its carbon can also become graphite with no barrier, which may be too easy, the precursor alone first goes on depositing at 50 °C in rev-vdW-DF2. Only bare C atoms and chains become graphite, so any other fragments can jam the face, and delay that by over 100 K. Near or below the simulated amounts of N*, DFT's layers rebuild the face or react, so their saturation is unsure, and a real face may go on reacting."}, {"member": "SiH4", "note": "None up to 923 K in rev-vdW-DF2, r²SCAN+rVV10, optB88-vdW and RPBE. Any metal from the precursor by itself grows at this compound face's rates, though it would soon cover the face, so such growth may be false. The precursor's carbon has no sink in the model's main runs, so any that stays shuts the face, and limits the growth by assumption. A lack of deposition by the precursor alone, or a window's upper end, is therefore no sign that it's stable. In the other limit, if its carbon can also become graphite with no barrier, which may be too easy, the precursor alone first goes on depositing at 50 °C in rev-vdW-DF2. Only bare C atoms and chains become graphite, so any other fragments can jam the face, and delay that by over 100 K. In rev-vdW-DF2 at 50 °C a dose converts or removes nearly all of the main solid in the one layer within reach, so with a deeper reach it might go on. Near or below the simulated amounts of N*, DFT's layers rebuild the face or react, so their saturation is unsure, and a real face may go on reacting."}, {"member": "SiH4 and then H2", "note": "None up to 923 K in rev-vdW-DF2, r²SCAN+rVV10, optB88-vdW and RPBE. Any metal from the precursor by itself grows at this compound face's rates, though it would soon cover the face, so such growth may be false. The precursor's carbon has no sink in the model's main runs, so any that stays shuts the face, and limits the growth by assumption. A lack of deposition by the precursor alone, or a window's upper end, is therefore no sign that it's stable. In the other limit, if its carbon can also become graphite with no barrier, which may be too easy, the precursor alone first goes on depositing at 50 °C in rev-vdW-DF2. Only bare C atoms and chains become graphite, so any other fragments can jam the face, and delay that by over 100 K. In rev-vdW-DF2 at 50 °C a dose converts or removes nearly all of the main solid in the one layer within reach, so with a deeper reach it might go on. Near or below the simulated amounts of N*, DFT's layers rebuild the face or react, so their saturation is unsure, and a real face may go on reacting."}, {"member": "SiHCl3 and then H2", "note": "None up to 923 K in rev-vdW-DF2, r²SCAN+rVV10, optB88-vdW and RPBE. Any metal from the precursor by itself grows at this compound face's rates, though it would soon cover the face, so such growth may be false. The precursor's carbon has no sink in the model's main runs, so any that stays shuts the face, and limits the growth by assumption. A lack of deposition by the precursor alone, or a window's upper end, is therefore no sign that it's stable. In the other limit, if its carbon can also become graphite with no barrier, which may be too easy, the precursor alone first goes on depositing at 50 °C in rev-vdW-DF2. Only bare C atoms and chains become graphite, so any other fragments can jam the face, and delay that by over 100 K. Near or below the simulated amounts of Cl* and N*, DFT's layers rebuild the face or react, so their saturation is unsure, and a real face may go on reacting."}]}, {"quantity": "the width of the film's window of self-limited growth up to 400 °C, in K (25 for each temperature in it)", "methods_and_checks": ["Our own mean-field simulations of thermal ALD on one face of the film, every 25 °C from 50 to 650 °C, with rate constants from plane-wave DFT: rev-vdW-DF2's structures and vibrations, and each functional's single points. Doses are 10 Pa of the precursor for 2 s and 100 Pa of each co-reactant for 10 s. optB88-vdW is close kin to rev-vdW-DF2, and RPBE has no dispersion, which can give a molecule a false barrier to landing. The model has only the film's own surface and buries free carbon only where a quantity says so, so it can miss the decomposition that ends a real window. It assumes that by-products never return, so that an uphill cycle can run, that a dose of Si or B limits itself, and that just one layer of a compound film can react in a cycle, and mixes freely. It also assumes that H and a co-reactant's own species don't crowd the precursor's, though in DFT's layers they do. Many windows rest on that, so a note gives rev-vdW-DF2's value with shared crowding where it differs. Each cycle has its own list of steps, whose choice can change a carbon-bearing precursor's growth hundreds of times, and decide whether there is any. A full layer can jam, since a step's products need their whole size in it, which can give a false lack of growth. Growth can be very sensitive to those sizes: making one residue 7% smaller cut one cycle's a hundredfold, and giving fragments that differ only in H their own sizes, in place of one, moved some onsets by over 200 K, in several functionals alike. Growth counts as the film's where it's near its composition, the precursor doesn't go on depositing with its residues, and no one foreign solid stays favoured, with over one atom a nm² of its foreign elements on the face, through all the doses (in unlimited growth, the precursor's) of the last cycle, or of most of the last ones where they swing. One usually is after some dose, so a real film may be impure. Growth doesn't count as self-limited where a longer dose of the precursor, or of a co-reactant with Al or Zn, was found to raise the deposit steeply, to several layers. All four functionals put every checked deposition from a halide, a carbonyl or RuO4 too far uphill, by about half of its enthalpy's mean size, so a lack of growth, or etching, may be false even where they agree. This model missed our pass mark against published processes (70% of each outcome right, and temperatures within 50 K, better than guessing their median and 75% in order). So did an earlier version, whose cases guided its changes. It ran at its own doses, on flat faces, and is fitted to no case, but wasn't built blind to any. Growth counted, self-limited or not, at any temperature that the paper tried, unless one foreign solid stayed favoured. The figures are rev-vdW-DF2's. Its new cases are too few for a pass. Of 6 processes that grew the metal, it grew it in 3, but all of those are just old cases with one more dose. In 6 that grew an oxide or a nitride, it grew no metal, but nothing else either. For 7 precursors, its temperatures of decomposition were a mean 219 K from the published ones (42% of the absolute temperature; +162 K with its sign), or 120 K (23%; +40 K) if their carbon can become graphite, against 85 K for guessing their median. Many of the published ones are only upper bounds, and one is disputed. On the old cases, which are no test of the changes, it grew the metal in 19 of the 24 that did (RPBE in 4, and rev-vdW-DF2 in 2 if every adsorbate crowds every other), and wrongly in 3 of the 11 that didn't. It was off by 78 K (16%; +58 K) in 18 lowest reported temperatures of growth, against 47 K for guessing, and by 267 K (50%; +255 K) in 8 of decomposition, or 126 K (24%; +37 K) with graphite, against 86 K. Temperatures outside 50 to 650 °C count as those ends, and without graphite 9 of the 15 precursors didn't decompose below 650 °C. Most of the processes that grew the metal burn the ligands of Ru, Rh or Ir, and none confirms the model's growth from a chloride, or of a silicide or an aluminide. The model also missed our pass mark on published processes for Co, Cu, Ni, Pt, W and four nitrides, with no silicide or aluminide among them. They were listed beforehand, but the model was then changed after runs on closely related cycles, and a few weren't calculated. In rev-vdW-DF2 it grew the metal in 13 of 15 that did (7 if every adsorbate crowds every other, and 4 in RPBE), though two of those were only a Cu precursor's own decomposition. The count stayed at 13 until more of nitrogen's steps were added, which made it 14, but that came after these results had been seen, so the gain is no test. It grew the metal in just 2 of 12 more that had been set aside as poorer tests. It grew a conducting nitride in 2 of 10 that did, and only from 450 °C. Of 28 that gave an oxide, another nitride or nothing, it wrongly grew the conductor in 11 (4 with that crowding), and nothing in 14. With O₂ or O₃ as the only co-reactant, all 12 processes of Co, Cu, Ni and W really gave oxides, but it gave the metal in 7. It was off by a mean 122 K (23% of the absolute temperature; +89 K with its sign) in 11 lowest reported temperatures of growth, most of all on the nitrides, against 79 K for guessing their median. In 11 temperatures of decomposition, many only bounds and none on Cu or Ni, it was off by 264 K (51%; +264 K), or 135 K (26%; +84 K) with graphite, against 66 K. Those figures count as 650 °C the 2 that didn't grow below that, and the 7 that didn't decompose (1 with graphite)."], "members": [{"member": "Si2Cl6 and then H2", "note": "Any metal from the precursor by itself grows at this compound face's rates, though it would soon cover the face, so such growth may be false. The precursor's carbon has no sink in the model's main runs, so any that stays shuts the face, and limits the growth by assumption. A lack of deposition by the precursor alone, or a window's upper end, is therefore no sign that it's stable. In the other limit, if its carbon can also become graphite with no barrier, which may be too easy, the precursor alone first goes on depositing at 50 °C in rev-vdW-DF2. Only bare C atoms and chains become graphite, so any other fragments can jam the face, and delay that by over 100 K. Near or below the simulated amounts of N*, DFT's layers rebuild the face or react, so their saturation is unsure, and a real face may go on reacting.", "rev-vdW-DF2": 0.0, "r²SCAN+rVV10": 0.0, "optB88-vdW": 0.0, "RPBE": 0.0}, {"member": "Si2H6", "note": "Any metal from the precursor by itself grows at this compound face's rates, though it would soon cover the face, so such growth may be false. The precursor's carbon has no sink in the model's main runs, so any that stays shuts the face, and limits the growth by assumption. A lack of deposition by the precursor alone, or a window's upper end, is therefore no sign that it's stable. In the other limit, if its carbon can also become graphite with no barrier, which may be too easy, the precursor alone first goes on depositing at 50 °C in rev-vdW-DF2. Only bare C atoms and chains become graphite, so any other fragments can jam the face, and delay that by over 100 K. Near or below the simulated amounts of N*, DFT's layers rebuild the face or react, so their saturation is unsure, and a real face may go on reacting.", "rev-vdW-DF2": 0.0, "r²SCAN+rVV10": 0.0, "optB88-vdW": 0.0, "RPBE": 0.0}, {"member": "Si3H8", "note": "Any metal from the precursor by itself grows at this compound face's rates, though it would soon cover the face, so such growth may be false. The precursor's carbon has no sink in the model's main runs, so any that stays shuts the face, and limits the growth by assumption. A lack of deposition by the precursor alone, or a window's upper end, is therefore no sign that it's stable. In the other limit, if its carbon can also become graphite with no barrier, which may be too easy, the precursor alone first goes on depositing at 50 °C in rev-vdW-DF2. Only bare C atoms and chains become graphite, so any other fragments can jam the face, and delay that by over 100 K. Near or below the simulated amounts of N*, DFT's layers rebuild the face or react, so their saturation is unsure, and a real face may go on reacting.", "rev-vdW-DF2": 0.0, "r²SCAN+rVV10": 0.0, "optB88-vdW": 0.0, "RPBE": 0.0}, {"member": "SiCl4 and then H2", "note": "Any metal from the precursor by itself grows at this compound face's rates, though it would soon cover the face, so such growth may be false. The precursor's carbon has no sink in the model's main runs, so any that stays shuts the face, and limits the growth by assumption. A lack of deposition by the precursor alone, or a window's upper end, is therefore no sign that it's stable. In the other limit, if its carbon can also become graphite with no barrier, which may be too easy, the precursor alone first goes on depositing at 50 °C in rev-vdW-DF2. Only bare C atoms and chains become graphite, so any other fragments can jam the face, and delay that by over 100 K. Near or below the simulated amounts of N*, DFT's layers rebuild the face or react, so their saturation is unsure, and a real face may go on reacting.", "rev-vdW-DF2": 0.0, "r²SCAN+rVV10": 0.0, "optB88-vdW": 0.0, "RPBE": 0.0}, {"member": "SiH2I2", "note": "Any metal from the precursor by itself grows at this compound face's rates, though it would soon cover the face, so such growth may be false. The precursor's carbon has no sink in the model's main runs, so any that stays shuts the face, and limits the growth by assumption. A lack of deposition by the precursor alone, or a window's upper end, is therefore no sign that it's stable. In the other limit, if its carbon can also become graphite with no barrier, which may be too easy, the precursor alone first goes on depositing at 50 °C in rev-vdW-DF2. Only bare C atoms and chains become graphite, so any other fragments can jam the face, and delay that by over 100 K. Near or below the simulated amounts of I* and N*, DFT's layers rebuild the face or react, so their saturation is unsure, and a real face may go on reacting.", "rev-vdW-DF2": 0.0, "r²SCAN+rVV10": 0.0, "optB88-vdW": 0.0, "RPBE": 0.0}, {"member": "SiH3CH3", "note": "Any metal from the precursor by itself grows at this compound face's rates, though it would soon cover the face, so such growth may be false. The precursor's carbon has no sink in the model's main runs, so any that stays shuts the face, and limits the growth by assumption. A lack of deposition by the precursor alone, or a window's upper end, is therefore no sign that it's stable. In the other limit, if its carbon can also become graphite with no barrier, which may be too easy, the precursor alone first goes on depositing at 50 °C in rev-vdW-DF2. Only bare C atoms and chains become graphite, so any other fragments can jam the face, and delay that by over 100 K. Near or below the simulated amounts of N*, DFT's layers rebuild the face or react, so their saturation is unsure, and a real face may go on reacting.", "rev-vdW-DF2": 0.0, "r²SCAN+rVV10": 0.0, "optB88-vdW": 0.0, "RPBE": 0.0}, {"member": "SiH3Cl", "note": "Any metal from the precursor by itself grows at this compound face's rates, though it would soon cover the face, so such growth may be false. The precursor's carbon has no sink in the model's main runs, so any that stays shuts the face, and limits the growth by assumption. A lack of deposition by the precursor alone, or a window's upper end, is therefore no sign that it's stable. In the other limit, if its carbon can also become graphite with no barrier, which may be too easy, the precursor alone first goes on depositing at 50 °C in rev-vdW-DF2. Only bare C atoms and chains become graphite, so any other fragments can jam the face, and delay that by over 100 K. Near or below the simulated amounts of Cl* and N*, DFT's layers rebuild the face or react, so their saturation is unsure, and a real face may go on reacting.", "rev-vdW-DF2": 0.0, "r²SCAN+rVV10": 0.0, "optB88-vdW": 0.0, "RPBE": 0.0}, {"member": "SiH3N(CH3)2", "note": "Any metal from the precursor by itself grows at this compound face's rates, though it would soon cover the face, so such growth may be false. The precursor's carbon has no sink in the model's main runs, so any that stays shuts the face, and limits the growth by assumption. A lack of deposition by the precursor alone, or a window's upper end, is therefore no sign that it's stable. In the other limit, if its carbon can also become graphite with no barrier, which may be too easy, the precursor alone first goes on depositing at 50 °C in rev-vdW-DF2. Only bare C atoms and chains become graphite, so any other fragments can jam the face, and delay that by over 100 K. Near or below the simulated amounts of N*, DFT's layers rebuild the face or react, so their saturation is unsure, and a real face may go on reacting.", "rev-vdW-DF2": 0.0, "r²SCAN+rVV10": 0.0, "optB88-vdW": 0.0, "RPBE": 0.0}, {"member": "SiH4", "note": "Any metal from the precursor by itself grows at this compound face's rates, though it would soon cover the face, so such growth may be false. The precursor's carbon has no sink in the model's main runs, so any that stays shuts the face, and limits the growth by assumption. A lack of deposition by the precursor alone, or a window's upper end, is therefore no sign that it's stable. In the other limit, if its carbon can also become graphite with no barrier, which may be too easy, the precursor alone first goes on depositing at 50 °C in rev-vdW-DF2. Only bare C atoms and chains become graphite, so any other fragments can jam the face, and delay that by over 100 K. In rev-vdW-DF2 at 50 °C a dose converts or removes nearly all of the main solid in the one layer within reach, so with a deeper reach it might go on. Near or below the simulated amounts of N*, DFT's layers rebuild the face or react, so their saturation is unsure, and a real face may go on reacting.", "rev-vdW-DF2": 0.0, "r²SCAN+rVV10": 0.0, "optB88-vdW": 0.0, "RPBE": 0.0}, {"member": "SiH4 and then H2", "note": "Any metal from the precursor by itself grows at this compound face's rates, though it would soon cover the face, so such growth may be false. The precursor's carbon has no sink in the model's main runs, so any that stays shuts the face, and limits the growth by assumption. A lack of deposition by the precursor alone, or a window's upper end, is therefore no sign that it's stable. In the other limit, if its carbon can also become graphite with no barrier, which may be too easy, the precursor alone first goes on depositing at 50 °C in rev-vdW-DF2. Only bare C atoms and chains become graphite, so any other fragments can jam the face, and delay that by over 100 K. In rev-vdW-DF2 at 50 °C a dose converts or removes nearly all of the main solid in the one layer within reach, so with a deeper reach it might go on. Near or below the simulated amounts of N*, DFT's layers rebuild the face or react, so their saturation is unsure, and a real face may go on reacting.", "rev-vdW-DF2": 0.0, "r²SCAN+rVV10": 0.0, "optB88-vdW": 0.0, "RPBE": 0.0}, {"member": "SiHCl3 and then H2", "note": "Any metal from the precursor by itself grows at this compound face's rates, though it would soon cover the face, so such growth may be false. The precursor's carbon has no sink in the model's main runs, so any that stays shuts the face, and limits the growth by assumption. A lack of deposition by the precursor alone, or a window's upper end, is therefore no sign that it's stable. In the other limit, if its carbon can also become graphite with no barrier, which may be too easy, the precursor alone first goes on depositing at 50 °C in rev-vdW-DF2. Only bare C atoms and chains become graphite, so any other fragments can jam the face, and delay that by over 100 K. Near or below the simulated amounts of Cl* and N*, DFT's layers rebuild the face or react, so their saturation is unsure, and a real face may go on reacting.", "rev-vdW-DF2": 0.0, "r²SCAN+rVV10": 0.0, "optB88-vdW": 0.0, "RPBE": 0.0}], "agreement": {"margin": 25.0, "all methods but RPBE": {"on_each_member's_sign": {"agree": 0, "disagree": 0, "too_close_to_tell": 11}, "on_each_pair's_order": {"agree": 0, "disagree": 0, "too_close_to_tell": 55}}, "all methods": {"on_each_member's_sign": {"agree": 0, "disagree": 0, "too_close_to_tell": 11}, "on_each_pair's_order": {"agree": 0, "disagree": 0, "too_close_to_tell": 55}}, "r²SCAN+rVV10 against rev-vdW-DF2": {"on_each_member's_sign": {"agree": 0, "disagree": 0, "too_close_to_tell": 11}, "on_each_pair's_order": {"agree": 0, "disagree": 0, "too_close_to_tell": 55}, "mean_difference": 0.0, "mean_absolute_difference_as_percent_of_the_mean_size": null, "mean_absolute_difference_in_changes_between_members_as_percent_of_their_mean_size": null}, "optB88-vdW against rev-vdW-DF2": {"on_each_member's_sign": {"agree": 0, "disagree": 0, "too_close_to_tell": 11}, "on_each_pair's_order": {"agree": 0, "disagree": 0, "too_close_to_tell": 55}, "mean_difference": 0.0, "mean_absolute_difference_as_percent_of_the_mean_size": null, "mean_absolute_difference_in_changes_between_members_as_percent_of_their_mean_size": null}, "RPBE against rev-vdW-DF2": {"on_each_member's_sign": {"agree": 0, "disagree": 0, "too_close_to_tell": 11}, "on_each_pair's_order": {"agree": 0, "disagree": 0, "too_close_to_tell": 55}, "mean_difference": 0.0, "mean_absolute_difference_as_percent_of_the_mean_size": null, "mean_absolute_difference_in_changes_between_members_as_percent_of_their_mean_size": null}}}]}